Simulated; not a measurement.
{"material": "Fd-3m Bi₂Ru₂O₇(110) on F-43m TiPtGe(110)", "family": "metals on semiconductors and insulators", "design": {"substrate": "TiPtGe", "film": "Bi2Ru2O7", "fit": 1}, "method": "One abrupt interface between two stoichiometric slabs in vacuum, at 0 K, with the film strained to the substrate. Indices are on the axes of each space group's standard setting. Each crystal was relaxed beforehand in r²SCAN+rVV10 in VASP. The learned potential PET-MAD ranked its faces and endings, and with D3 chose the arrangement, and but for magnetic metals and some other magnets set the film's thinning and inner displacements and each slab's far face, which DFT holds as they are. r²SCAN+rVV10 in our DFT code (PAW, 480 eV, dipole correction) relaxed up to 6 Å on each side of the interface, and the same atoms of each slab alone, for up to three pairs of endings. The values are those of the pair with the highest work of separation less the cost of its two cuts, which is the potential's less what the bare slabs gain in DFT. Band edges are those of the unstrained bulk crystals in HSE06, plus any spin–orbit shift from r²SCAN in VASP, lined up by the atoms' potentials in each slab's middle, and followed to the interface along any field there.", "check_against_measurements": {"summary": "The barriers were compared with published measurements on 249 pairs, whatever face was measured and with a pair's two barriers related by its measured gap, and were 0.45 eV off for electrons and 0.53 for holes (root mean square), with the largest misses on wide gaps. Their differences between two substrates under one metal beat predicting none, though for electrons only narrowly without the gaps of over 5 eV, but those between two metals on one substrate didn't: they were 0.44 eV off against 0.38, though 70% of those measured at 0.2 eV or more had the right sign. The works were compared with those of 62 pairs, mostly from liquid drops on ceramics or glass and then raised by 28% (the median by which the solid metals' calculated surface energies exceed their liquids' measured surface tensions), and were 0.76 J/m² too high on average, most of all on nitrides, SiC and diamond, and their differences were worse than predicting none (1.04 against 0.54 J/m²). The dipole is unchecked. Where two metals' barriers were calculated to differ by 0.65 eV or more, the measured difference was typically a third of that, so a ranking of metals is the calculation's, and may not hold in real contacts. The 25 electron barriers that were calculated at 0.6 eV or less, with 1.5 eV or more for holes, were 0.5 eV too low on average. About a fifth of the library was added after this comparison: most of its magnets, ordered alloys and semimetals, every crystal of over 24 atoms, and those with Pr, Nd or a noble gas. Eleven electron barriers with those metals, seven of them Cr's, were then 0.77 eV off, or 0.43 without Cr on BN, which was 2.2 eV too low. Three more were stopped unfinished.", "properties": {"electron barrier": {"bar": "missed, with an error in a change of substrate of 0.63 eV, against a bar of 0.40 and 1.31 for predicting no change", "least_change_taken_as_resolved": "0.65 eV"}, "hole barrier": {"bar": "missed, with an error in a change of substrate of 0.80 eV, against a bar of 0.40 and 1.71 for predicting no change", "least_change_taken_as_resolved": "0.8 eV"}}, "failed": {"a barrier's change between two metals on one substrate": "an error of 0.44 eV, against a bar of 0.40 and 0.38 for predicting no change", "work of separation": "an error in a change of 1.04 J/m², against a bar of 0.45 and 0.54 for predicting no change"}}, "known_limit": "Against measurements of liquid metals on crystals with a gap, this method's works of separation did worse than predicting no change. They are those of ideal, clean faces, and can be many times the measured ones, above all on diamond, SiC and nitrides. Our DFT code often warns that a k-mesh, which is shifted off Γ, lacks the crystal's symmetry. For 107 bulk crystals with that warning, the HSE06 gaps were within 0.1 eV of VASP's. Its effect on the slabs is untested.", "warnings": ["Nothing tests how far the two crystals would react in time, or whether this interface could be grown. Other faces, endings or oxygen contents can give very different values."], "caution": "Some of these results are doubtful; see the notes after them.", "substrate": {"formula": "TiPtGe", "space_group": "F-43m", "lattice_lengths_A": [5.937, 5.937, 5.937], "face": "(110)", "cells_in_the_ending": 1, "outer_planes_before_relaxing": "TiPtGe, TiPtGe at 2.1 Å", "on_the_relaxed_bare_face": "each element's outermost atom lies at a depth of 0.0 Å for Ge, 0.1 Å for Ti and 0.2 Å for Pt", "hse06_gap_eV": 1.5, "r2scan_rvv10_gap_without_spin_orbit_coupling_eV": 1.1, "spin_orbit_coupling_included": true, "bare_ionisation_energy_eV": 4.76, "bare_electron_affinity_eV": 3.25}, "film": {"formula": "Bi2Ru2O7", "space_group": "Fd-3m", "lattice_lengths_A": [10.266, 10.266, 10.266], "face": "(110)", "cells_in_the_ending": 1, "outer_planes_before_relaxing": "Bi₂Ru₂O₆, O₄ at 1.5 Å, Bi₂Ru₂ at 1.8 Å, O₄ at 2.2 Å", "on_the_relaxed_bare_face": "each element's outermost atom lies at a depth of 0.0 Å for O, 0.2 Å for Bi and 0.3 Å for Ru", "note": "The lattice lengths are the unstrained crystal's, and the bare levels the strained film's.", "bare_work_function_eV": 4.4}, "fit": "1 cell of Bi₂Ru₂O₇(110) on 3 of TiPtGe(110), with [1-10] along [1-1-2], in 74.8 Å² and 187 atoms; the film is strained by +0.2% and +0.2% in the plane and +0.6% along its normal", "values": {"electron_barrier_eV": 1.26, "hole_barrier_eV": 0.24, "work_of_separation_J_per_m2": 2.92, "shortest_distance_across_A": 1.79, "interface_dipole_eV": -0.11}, "standard_errors": {}, "definitions": {"electron_barrier_eV": "The substrate's conduction edge less the Fermi level.", "hole_barrier_eV": "The Fermi level less the substrate's valence edge.", "work_of_separation_J_per_m2": "The energy to part the interface into two relaxed slabs, with the film still strained.", "shortest_distance_across_A": "The shortest distance between an atom of the substrate and one of the film.", "interface_dipole_eV": "How far joining raises the film's levels against the substrate's, from where a common vacuum level puts them."}, "search": ["the learned potential PET-MAD, with D3's dispersion, relaxed 96 placings of 3 pairs of endings, and has a work of separation of 3.07 J/m² for this one", "TiPtGe ends, before relaxing and in one cell of its face, in TiPtGe, TiPtGe at 2.1 Å", "Bi₂Ru₂O₇ ends, before relaxing and in one cell of its face, in Bi₂Ru₂O₆, O₄ at 1.5 Å, Bi₂Ru₂ at 1.8 Å, O₄ at 2.2 Å"], "other_endings": ["in the same DFT with Bi₂Ru₂O₇ ending in O₄, Bi₂Ru₂ at 0.3 Å, O₄ at 0.7 Å, Bi₂Ru₂O₆ at 2.2 Å, which ranks 0.43 J/m² behind: electron barrier 1.15 eV, hole barrier 0.35 eV, dipole −0.13 eV and work of separation 2.50 J/m², with a bare work function of 4.28 eV for Bi₂Ru₂O₇ and O–Ti nearest across (its joined cell's furthest atom, of Ti, moved 0.97 Å; less sure, for states deep in a bare slab's gap and a slab that may have changed form)", "in the same DFT with Bi₂Ru₂O₇ ending in O₂, BiRu at 0.3 Å, O₂ at 0.7 Å, Bi₂Ru₂O₆ at 2.2 Å (the cut goes through a plane of O₄, and leaves it partly filled, with O₂), which ranks 0.83 J/m² behind: electron barrier 1.14 eV, hole barrier 0.37 eV, dipole −0.06 eV and work of separation 2.10 J/m², with a bare work function of 4.32 eV for Bi₂Ru₂O₇ and O–Ti nearest across (its joined cell's furthest atom, of O, moved 2.01 Å; less sure, for states deep in a bare slab's gap, a rearranged joined cell, a rearranged bare slab, the start of a reaction or of mixing and a slab that may have changed form)"], "bonding": "shortest distance across 1.79 Å (O–Ti, the film's atom first); contacts within 1.17 times their covalent radii and 0.7 Å of both atoms' shortest: O–Ti 5.3 per nm² at 1.79–1.94 Å, O–Ge 2.7 per nm² at 1.88–1.90 Å, O–Pt 1.3 per nm² at 2.26 Å, Ru–Pt 1.3 per nm² at 2.55 Å, Ru–Ge 1.3 per nm² at 2.57 Å, Ru–Ti 1.3 per nm² at 2.58 Å, Bi–Pt 1.3 per nm² at 3.00 Å", "structure": {"cell_A": [[4.198, 5.937, 0.0], [-8.396, 5.937, 0.0], [0.0, 0.0, 50.4]], "symbols": "Ti Pt Ge Ti Pt Ge Ti Pt Ge Ti Pt Ge Ti Pt Ge Ti Pt Ge Ti Pt Ge Ti Pt Ge Ti Pt Ge Ti Pt Ge Ti Pt Ge Ti Pt Ge Ti Pt Ge Ti Pt Ge Ti Pt Ge Ti Pt Ge Ti Pt Ge Ti Pt Ge Ti Pt Ge Ti Pt Ge Ti Pt Ge Ti Pt Ge Ti Pt Ge Ti Pt Ge Ti Pt Ge Ti Pt Ge Ti Pt Ge Ti Pt Ge Ti Pt Ge Ti Pt Ge Ti Pt Ge Ti Pt Ge Ti Pt Ge O O O O Bi Bi Ru Ru O O O O Bi Bi Ru Ru O O O O O O O O O O Bi Bi Ru Ru O O O O Bi Bi Ru Ru O O O O O O O O O O Bi Bi Ru Ru O O O O Bi Bi Ru Ru O O O O O O O O O O Bi Bi Ru Ru O O O O Bi Bi Ru Ru O O O O O O", "substrate_atoms": 99, "positions_from_the_learned_potential_A": [[-4.2, 5.91, 7.18], [-2.1, 10.37, 7.26], [-4.2, 8.92, 7.09], [-2.1, 8.89, 9.21], [-4.2, 7.41, 9.25], [-2.1, 5.96, 9.25], [-4.2, 5.94, 11.33], [-6.3, 4.46, 11.32], [-4.2, 8.91, 11.33], [-2.1, 8.91, 13.42], [-4.2, 7.42, 13.42], [-2.1, 5.94, 13.42], [-4.2, 5.94, 15.52], [-2.1, 10.39, 15.52], [-4.2, 8.91, 15.52], [-2.1, 8.91, 17.62], [-4.2, 7.42, 17.62], [-2.1, 5.94, 17.62], [-4.2, 5.94, 19.71], [-2.1, 10.39, 19.71], [-4.2, 8.91, 19.71], [-2.1, 8.91, 21.81], [-4.2, 7.42, 21.81], [-2.1, 5.94, 21.81], [-4.2, 5.95, 23.93], [-2.1, 10.39, 23.9], [-4.2, 8.89, 23.9], [-2.12, 8.89, 25.96], [-4.21, 7.4, 26.05], [-2.14, 5.93, 26.08], [-4.32, 6.14, 28.44], [-2.1, 10.37, 28.0], [-4.12, 8.89, 28.15], [-4.2, 11.85, 7.18], [2.1, 4.44, 7.26], [0.0, 2.99, 7.09], [-6.3, 8.89, 9.21], [-0.0, 1.47, 9.25], [-6.3, 5.96, 9.25], [0.0, 0.0, 11.33], [2.1, 4.46, 11.32], [0.0, 2.97, 11.33], [2.1, 2.97, 13.42], [0.0, 1.48, 13.42], [-6.3, 5.94, 13.42], [0.0, 0.0, 15.52], [2.1, 4.45, 15.52], [-0.0, 2.97, 15.52], [-6.3, 8.91, 17.62], [-0.0, 1.48, 17.62], [-6.3, 5.94, 17.62], [0.0, 0.0, 19.71], [2.1, 4.45, 19.71], [-0.0, 2.97, 19.71], [2.1, 2.97, 21.81], [-0.0, 1.48, 21.81], [-6.3, 5.94, 21.81], [-4.19, 11.86, 23.89], [2.1, 4.46, 23.91], [0.0, 2.99, 23.87], [-6.25, 8.89, 25.98], [0.0, 1.49, 25.92], [-6.32, 5.93, 26.01], [-4.17, 11.81, 28.46], [2.12, 4.43, 27.97], [0.03, 3.08, 27.8], [0.0, 5.91, 7.18], [-2.1, 4.44, 7.26], [-4.2, 2.99, 7.09], [-2.1, 2.96, 9.21], [-0.0, 7.41, 9.25], [2.1, 5.96, 9.25], [0.0, 5.94, 11.33], [-2.1, 4.46, 11.32], [-4.2, 2.97, 11.33], [-2.1, 2.97, 13.42], [0.0, 7.42, 13.42], [2.1, 5.94, 13.42], [-0.0, 5.94, 15.52], [-2.1, 4.45, 15.52], [0.0, 8.91, 15.52], [-2.1, 2.97, 17.62], [0.0, 7.42, 17.62], [2.1, 5.94, 17.62], [-0.0, 5.94, 19.71], [-2.1, 4.45, 19.71], [0.0, 8.91, 19.71], [-2.1, 2.97, 21.81], [0.0, 7.42, 21.81], [2.1, 5.94, 21.81], [0.0, 5.94, 23.9], [-2.11, 4.47, 23.92], [-4.2, 2.99, 23.87], [-2.11, 3.01, 26.01], [0.0, 7.44, 25.96], [2.15, 5.98, 26.0], [0.01, 6.1, 28.13], [-2.07, 4.53, 28.14], [-4.18, 3.12, 27.98], [-6.91, 5.41, 43.23], [-4.22, 4.47, 43.31], [-2.35, 6.63, 43.23], [-4.12, 8.86, 43.31], [-0.17, 7.25, 43.01], [-7.06, 7.66, 43.01], [-4.48, 10.64, 42.8], [-2.42, 4.73, 42.8], [2.17, 4.42, 42.32], [-0.46, 5.17, 42.55], [-2.1, 3.0, 42.29], [-0.54, 0.76, 42.54], [-3.42, 7.78, 41.59], [-5.48, 4.79, 41.58], [0.8, 4.69, 41.13], [-1.4, 1.79, 41.1], [-1.17, 8.4, 41.53], [-5.65, 7.12, 41.51], [0.45, 2.69, 41.16], [1.04, 6.73, 41.16], [-3.09, 5.28, 41.1], [-3.74, 10.19, 41.1], [-0.45, 5.09, 39.68], [2.01, 4.2, 39.59], [-0.59, 0.74, 39.67], [-2.27, 2.78, 39.57], [-6.44, 7.66, 39.31], [-0.38, 7.89, 39.31], [-2.41, 4.78, 39.3], [-4.45, 10.66, 39.29], [-4.27, 4.24, 38.93], [-6.82, 5.24, 38.88], [-4.35, 8.73, 38.93], [-2.55, 6.65, 38.87], [-1.39, 1.93, 37.6], [0.87, 4.77, 37.71], [-5.53, 4.75, 37.52], [-3.44, 7.7, 37.53], [0.76, 2.54, 37.53], [0.74, 7.0, 37.53], [-1.77, 8.76, 37.58], [-5.11, 6.66, 37.58], [3.26, 5.12, 37.53], [-1.77, 4.28, 37.53], [-6.77, 5.17, 36.03], [-4.29, 4.35, 36.02], [-2.56, 6.7, 36.03], [-4.28, 8.72, 36.02], [-0.24, 7.53, 35.6], [-6.73, 7.83, 35.59], [-4.48, 10.68, 35.71], [-2.38, 4.74, 35.68], [2.01, 4.26, 35.36], [-0.49, 5.24, 35.32], [-2.19, 2.79, 35.36], [-0.45, 0.75, 35.34], [-3.49, 7.73, 34.13], [-5.53, 4.72, 34.09], [0.79, 4.78, 33.92], [-1.34, 1.77, 33.97], [-1.31, 8.26, 33.68], [-5.66, 6.97, 33.7], [0.44, 2.77, 33.85], [1.18, 6.69, 34.01], [-3.11, 5.24, 33.83], [-3.85, 10.15, 33.85], [-0.54, 5.17, 32.46], [2.02, 4.51, 32.42], [-0.48, 0.82, 32.36], [-2.13, 2.79, 32.52], [-6.76, 7.68, 31.95], [-0.5, 7.55, 31.84], [-2.45, 4.65, 32.03], [-4.47, 10.7, 32.01], [-4.21, 4.08, 31.59], [-6.8, 5.34, 31.76], [-4.7, 8.86, 31.34], [-2.41, 6.42, 31.22], [-1.68, 1.67, 30.64], [0.61, 4.4, 30.63], [-5.65, 4.6, 30.46], [-3.56, 7.71, 30.41], [0.05, 1.76, 29.14], [0.1, 7.57, 29.21], [-2.03, 8.76, 30.92], [-5.2, 6.55, 30.02], [3.66, 5.37, 30.1], [-1.71, 3.94, 30.24]], "relaxed_positions_A": [[-4.2, 5.91, 7.18], [-2.1, 10.37, 7.26], [-4.2, 8.92, 7.09], [-2.1, 8.89, 9.21], [-4.2, 7.41, 9.25], [-2.1, 5.96, 9.25], [-4.2, 5.94, 11.33], [-6.3, 4.46, 11.32], [-4.2, 8.91, 11.33], [-2.1, 8.91, 13.42], [-4.2, 7.42, 13.42], [-2.1, 5.94, 13.42], [-4.2, 5.94, 15.52], [-2.1, 10.39, 15.52], [-4.2, 8.91, 15.52], [-2.1, 8.91, 17.62], [-4.2, 7.42, 17.62], [-2.1, 5.94, 17.62], [-4.2, 5.94, 19.71], [-2.1, 10.39, 19.71], [-4.2, 8.91, 19.71], [-2.1, 8.91, 21.81], [-4.2, 7.42, 21.81], [-2.1, 5.94, 21.81], [-4.21, 5.93, 23.93], [-2.11, 10.38, 23.9], [-4.21, 8.89, 23.91], [-2.13, 8.85, 25.96], [-4.23, 7.39, 26.03], [-2.13, 5.94, 26.07], [-4.29, 6.18, 28.43], [-2.09, 10.36, 28.01], [-4.18, 8.94, 28.08], [-4.2, 11.85, 7.18], [2.1, 4.44, 7.26], [0.0, 2.99, 7.09], [-6.3, 8.89, 9.21], [-0.0, 1.47, 9.25], [-6.3, 5.96, 9.25], [0.0, 0.0, 11.33], [2.1, 4.46, 11.32], [0.0, 2.97, 11.33], [2.1, 2.97, 13.42], [0.0, 1.48, 13.42], [-6.3, 5.94, 13.42], [0.0, 0.0, 15.52], [2.1, 4.45, 15.52], [0.0, 2.97, 15.52], [-6.3, 8.91, 17.62], [0.0, 1.48, 17.62], [-6.3, 5.94, 17.62], [0.0, 0.0, 19.71], [2.1, 4.45, 19.71], [0.0, 2.97, 19.71], [2.1, 2.97, 21.81], [0.0, 1.48, 21.81], [-6.3, 5.94, 21.81], [-4.2, 11.86, 23.9], [2.1, 4.46, 23.91], [-0.0, 2.99, 23.88], [-6.27, 8.89, 26.01], [0.0, 1.5, 25.91], [-6.36, 5.94, 26.02], [-4.17, 11.82, 28.49], [2.1, 4.46, 27.97], [-0.02, 3.1, 27.81], [0.0, 5.91, 7.18], [-2.1, 4.44, 7.26], [-4.2, 2.99, 7.09], [-2.1, 2.96, 9.21], [-0.0, 7.41, 9.25], [2.1, 5.96, 9.25], [0.0, 5.94, 11.33], [-2.1, 4.46, 11.32], [-4.2, 2.97, 11.33], [-2.1, 2.97, 13.42], [0.0, 7.42, 13.42], [2.1, 5.94, 13.42], [0.0, 5.94, 15.52], [-2.1, 4.45, 15.52], [0.0, 8.91, 15.52], [-2.1, 2.97, 17.62], [0.0, 7.42, 17.62], [2.1, 5.94, 17.62], [0.0, 5.94, 19.71], [-2.1, 4.45, 19.71], [0.0, 8.91, 19.71], [-2.1, 2.97, 21.81], [0.0, 7.42, 21.81], [2.1, 5.94, 21.81], [-0.0, 5.93, 23.91], [-2.1, 4.47, 23.92], [-4.19, 2.99, 23.88], [-2.1, 3.02, 26.04], [0.01, 7.43, 25.95], [2.15, 6.0, 26.0], [0.03, 6.17, 28.13], [-2.07, 4.65, 28.19], [-4.13, 3.14, 27.94], [-6.82, 5.42, 43.24], [-4.13, 4.48, 43.32], [-2.26, 6.63, 43.24], [-4.03, 8.87, 43.32], [-0.08, 7.26, 43.03], [-6.97, 7.67, 43.02], [-4.39, 10.65, 42.81], [-2.33, 4.74, 42.81], [2.26, 4.43, 42.34], [-0.37, 5.17, 42.56], [-2.01, 3.0, 42.31], [-0.45, 0.77, 42.56], [-3.32, 7.79, 41.6], [-5.39, 4.8, 41.6], [0.89, 4.7, 41.14], [-1.3, 1.8, 41.12], [-1.08, 8.41, 41.54], [-5.56, 7.13, 41.52], [0.54, 2.7, 41.17], [1.13, 6.74, 41.18], [-3.0, 5.29, 41.11], [-3.65, 10.2, 41.11], [-0.36, 5.1, 39.69], [2.11, 4.21, 39.61], [-0.5, 0.75, 39.69], [-2.17, 2.78, 39.58], [-6.34, 7.66, 39.32], [-0.29, 7.9, 39.32], [-2.31, 4.79, 39.32], [-4.36, 10.67, 39.31], [-4.17, 4.25, 38.95], [-6.73, 5.24, 38.89], [-4.25, 8.73, 38.95], [-2.46, 6.65, 38.89], [-1.3, 1.94, 37.62], [0.97, 4.77, 37.73], [-5.44, 4.76, 37.54], [-3.35, 7.7, 37.55], [0.85, 2.54, 37.55], [0.83, 7.01, 37.55], [-1.68, 8.77, 37.6], [-5.01, 6.66, 37.6], [3.35, 5.13, 37.54], [-1.67, 4.29, 37.54], [-6.67, 5.18, 36.04], [-4.2, 4.36, 36.03], [-2.47, 6.7, 36.05], [-4.19, 8.73, 36.03], [-0.15, 7.54, 35.62], [-6.64, 7.84, 35.6], [-4.39, 10.69, 35.73], [-2.28, 4.75, 35.7], [2.1, 4.27, 35.37], [-0.4, 5.25, 35.34], [-2.1, 2.8, 35.38], [-0.35, 0.76, 35.35], [-3.39, 7.75, 34.03], [-5.43, 4.76, 34.05], [0.89, 4.77, 33.94], [-1.25, 1.78, 33.97], [-1.19, 8.38, 33.7], [-5.54, 7.05, 33.73], [0.5, 2.79, 33.89], [1.32, 6.67, 34.04], [-3.01, 5.26, 33.9], [-3.73, 10.2, 33.89], [-0.45, 5.2, 32.51], [2.16, 4.32, 32.49], [-0.43, 0.8, 32.38], [-2.04, 2.85, 32.55], [-6.56, 7.83, 31.93], [-0.45, 7.64, 31.83], [-2.35, 4.74, 32.11], [-4.33, 10.7, 32.06], [-4.14, 4.16, 31.64], [-6.65, 5.35, 31.81], [-4.38, 8.75, 31.6], [-2.49, 6.63, 31.62], [-1.62, 1.72, 30.68], [0.66, 4.48, 30.61], [-5.52, 4.73, 30.43], [-3.39, 7.79, 30.23], [0.03, 1.77, 29.14], [0.21, 7.65, 29.19], [-1.84, 8.81, 30.65], [-5.09, 6.67, 30.08], [3.75, 5.34, 30.14], [-1.61, 4.1, 30.33]], "largest_force_eV_per_A": 0.075}, "notes_on_the_results": {"warnings": ["Alone, the slab of TiPtGe has states deep in its gap, as a face that isn't fully reconstructed does. Its bare levels, the dipole and the work may therefore be far from a real surface's, and so may the line-up where the crystals hardly bond.", "The joined cell has rearranged, moving an atom of O in Bi₂Ru₂O₇ by 1.6 Å, and another search could end elsewhere.", "The crystals have begun to react or mix, and the values include that. These atoms have lost at least half of their shortest bonds to their own crystal, and are bonded to the other: 1 O of Bi₂Ru₂O₇ (from Bi to Ge).", "In the joined cell, through much of the slab of Bi₂Ru₂O₇, some distances between neighbours have changed by about 0.3 Å beyond any strain, so it may no longer have the structure that is named."]}, "run_times": ["structure search with the learned potential PET-MAD and D3 (187 atoms): 850 s on 16 vCPUs (Intel Xeon).", "r²SCAN+rVV10 potentials and edges of a bulk crystal in our DFT code (3 atoms): 5 s on 16 vCPUs (AMD EPYC).", "HSE06 band edges of a bulk crystal in our DFT code (3 atoms): 8 s on 16 vCPUs (AMD EPYC).", "r²SCAN+rVV10 relaxation of a slab in our DFT code, 7 runs (88 to 187 atoms): 135 to 2,044 s each on 16 vCPUs (AMD EPYC, Intel Xeon).", "r²SCAN+rVV10 single point of a slab in our DFT code, 3 runs (187 atoms): 510 to 876 s each on 60 vCPUs (Intel Xeon).", "r²SCAN+rVV10 single point of a slab in our DFT code, 4 runs (88 to 99 atoms): 150 to 363 s each on 16 vCPUs (Intel Xeon)."]}